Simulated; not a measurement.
{"material": "R-3 Ba₂BiSbO₆(0001) on P6₃/mmc Sc₂O₂S(0001)", "family": "junctions of semiconductors and insulators", "design": {"substrate": "Sc2O2S", "film": "Ba2BiSbO6", "fit": 1}, "method": "One abrupt interface between two stoichiometric slabs in vacuum, at 0 K, with the film strained to the substrate. Indices are on the axes of each space group's standard setting. Each crystal was relaxed beforehand in r²SCAN+rVV10 in VASP. The learned potential PET-MAD ranked its faces and endings, and with D3 chose the arrangement, and but for magnetic metals and some other magnets set the film's thinning and inner displacements and each slab's far face, which DFT holds as they are. r²SCAN+rVV10 in our DFT code (PAW, 480 eV, dipole correction) relaxed up to 6 Å on each side of the interface, and the same atoms of each slab alone, for up to three pairs of endings. The values are those of the pair with the highest work of separation less the cost of its two cuts, which is the potential's less what the bare slabs gain in DFT. Band edges are those of the unstrained bulk crystals in HSE06, plus any spin–orbit shift, lined up by the atoms' potentials in each slab's middle, and followed to the interface along any field there. The spin–orbit shifts of Ba₂BiSbO₆ are HSE06's own, on that build. They're how far the whole zone's edges move, against the mean potential, when the coupling is turned on.", "check_against_measurements": {"summary": "The valence offsets were compared with published measurements on 103 pairs, whatever face was measured, and the conduction offsets on 40, many of them derived from measured gaps. They were 0.91 and 0.93 eV off (root mean square). Half of the valence offsets were within 0.38 eV, but 19 missed by over 1 eV, and the worst by 3.9 eV. Sorted afterwards, those with a face that is said to be made neutral by a partly filled plane, or with a warning of a field, did no better than predicting no change, and those with a gap of over 6 eV were about 1.2 eV off. The work and the dipole are unchecked. About a fifth of the library was added after this comparison: most of its magnets, ordered alloys and semimetals, every crystal of over 24 atoms, and those with Pr, Nd or a noble gas.", "properties": {"valence offset": {"bar": "missed, with a mean error in a change of 0.92 eV, against a bar of 0.35 and 1.76 for predicting no change", "least_change_taken_as_resolved": "0.95 eV"}, "conduction offset": {"bar": "missed, with a mean error in a change of 0.70 eV, against a bar of 0.35 and 1.42 for predicting no change", "least_change_taken_as_resolved": "0.95 eV"}}}, "warnings": ["Nothing tests how far the two crystals would react in time, or whether this interface could be grown. Other faces, endings or oxygen contents can give very different values."], "caution": "Some of these results are doubtful; see the notes after them.", "substrate": {"formula": "Sc2O2S", "space_group": "P6_3/mmc", "lattice_lengths_A": [3.527, 3.527, 12.538], "face": "(0001)", "cells_in_the_ending": 1, "outer_planes_before_relaxing": "O, Sc at 0.5 Å, S at 2.3 Å", "on_the_relaxed_bare_face": "each element's outermost atom lies at a depth of 0.0 Å for O, 0.6 Å for Sc and 2.4 Å for S", "hse06_gap_eV": 3.24, "r2scan_rvv10_gap_without_spin_orbit_coupling_eV": 2.39, "spin_orbit_coupling_included": false, "bare_ionisation_energy_eV": 6.02, "bare_electron_affinity_eV": 2.78}, "film": {"formula": "Ba2BiSbO6", "space_group": "R-3", "lattice_lengths_A": [6.066, 6.066, 14.669], "face": "(0001)", "cells_in_the_ending": 2, "outer_planes_before_relaxing": "Bi, Ba₂O₆ at 1.3 Å, Sb₂ at 2.4 Å", "on_the_relaxed_bare_face": "each element's outermost atom lies at a depth of 0.0 Å for Bi, 1.1 Å for O, 1.1 Å for Ba and 2.2 Å for Sb", "note": "The lattice lengths are the unstrained crystal's, and the bare levels the strained film's.", "hse06_gap_eV": 2.59, "r2scan_rvv10_gap_without_spin_orbit_coupling_eV": 2.34, "spin_orbit_coupling_included": true, "bare_ionisation_energy_eV": 4.0, "bare_electron_affinity_eV": 1.4}, "fit": "2 cells of Ba₂BiSbO₆(0001) on 6 of Sc₂O₂S(0001), with [2-1-10] along [1-100], in 64.7 Å² and 170 atoms; the film is strained by +0.7% and +0.7% in the plane and −0.6% along its normal", "values": {"valence_offset_eV": 0.58, "conduction_offset_eV": -0.07, "work_of_separation_J_per_m2": 0.62, "shortest_distance_across_A": 1.93, "interface_dipole_eV": -1.45, "alignment": "between types I and II, as the two conduction edges are nearly level"}, "standard_errors": {}, "definitions": {"valence_offset_eV": "The film's valence edge less the substrate's.", "conduction_offset_eV": "The film's conduction edge less the substrate's.", "work_of_separation_J_per_m2": "The energy to part the interface into two relaxed slabs, with the film still strained.", "shortest_distance_across_A": "The shortest distance between an atom of the substrate and one of the film.", "interface_dipole_eV": "How far joining raises the film's levels against the substrate's, from where a common vacuum level puts them."}, "search": ["the learned potential PET-MAD, with D3's dispersion, relaxed 32 placings, and has a work of separation of 0.75 J/m² for this one", "Sc₂O₂S ends, before relaxing and in one cell of its face, in O, Sc at 0.5 Å, S at 2.3 Å", "Ba₂BiSbO₆(0001) is made neutral by a partly filled outer plane, and ends, before relaxing and in 2 cells of its face, in Bi, Ba₂O₆ at 1.3 Å, Sb₂ at 2.4 Å"], "other_endings": [], "bonding": "shortest distance across 1.93 Å (O–Sc, the film's atom first); contacts within 1.17 times their covalent radii and 0.7 Å of both atoms' shortest: O–Sc 1.5 per nm² at 1.93 Å, Ba–O 3.1 per nm² at 2.94–3.03 Å, Bi–Sc 1.5 per nm² at 3.12 Å, Ba–Sc 1.5 per nm² at 3.65 Å", "structure": {"cell_A": [[0.0, 6.11, 0.0], [-10.582, 0.0, 0.0], [0.0, 0.0, 51.2]], "symbols": "O Sc S Sc O O Sc S Sc O O Sc S Sc O O Sc S Sc O O Sc S Sc O O Sc S Sc O O Sc S Sc O O Sc S Sc O O Sc S Sc O O Sc S Sc O O Sc S Sc O O Sc S Sc O O Sc S Sc O O Sc S Sc O O Sc S Sc O O Sc S Sc O O Sc S Sc O O Sc S Sc O Bi Ba Ba O O O O O O Sb Sb O O O O O O Ba Ba Bi Bi Ba Ba O O O O O O Sb Sb O O O O O O Ba Ba Bi Bi Ba Ba O O O O O O Sb Sb O O O O O O Ba Ba Bi Bi Ba Ba O O O O O O Sb Sb O O O O O O Ba Ba Bi", "substrate_atoms": 90, "positions_from_the_learned_potential_A": [[-7.06, 2.04, 6.52], [-5.3, 1.02, 7.1], [-7.06, 6.11, 8.88], [-5.29, 1.02, 10.67], [-7.06, 2.04, 11.18], [-5.29, 1.02, 12.82], [-7.05, 2.04, 13.34], [-7.05, -0.0, 15.13], [-7.05, 2.04, 16.92], [-5.29, 1.02, 17.45], [-7.05, 2.02, 19.08], [-5.29, 1.01, 19.57], [-7.04, 6.09, 21.42], [-5.35, 1.03, 23.22], [-7.08, 2.06, 23.75], [-8.82, 5.09, 6.52], [-7.06, 4.07, 7.1], [-8.82, 3.05, 8.88], [-7.06, 4.07, 10.67], [-8.82, 5.09, 11.18], [-7.05, 4.07, 12.82], [-8.82, 5.09, 13.34], [-8.82, 3.05, 15.13], [-8.82, 5.09, 16.92], [-7.05, 4.07, 17.45], [-8.81, 5.1, 19.09], [-7.07, 4.06, 19.59], [-8.83, 3.06, 21.4], [-7.14, 4.07, 23.13], [-8.82, 5.14, 23.88], [-3.53, 2.04, 6.52], [-1.77, 1.02, 7.1], [-3.53, 6.11, 8.88], [-1.77, 1.02, 10.67], [-3.53, 2.04, 11.18], [-1.76, 1.02, 12.82], [-3.53, 2.04, 13.34], [-3.53, -0.0, 15.13], [-3.53, 2.04, 16.92], [-1.76, 1.02, 17.45], [-3.54, 2.03, 19.07], [-1.76, 1.03, 19.57], [-3.55, 0.01, 21.39], [-1.66, 0.99, 22.97], [-3.57, 2.09, 23.76], [-5.29, 5.09, 6.52], [-3.53, 4.07, 7.1], [-5.3, 3.05, 8.88], [-3.53, 4.07, 10.67], [-5.3, 5.09, 11.18], [-3.53, 4.07, 12.82], [-5.29, 5.09, 13.34], [-5.29, 3.05, 15.13], [-5.29, 5.09, 16.92], [-3.53, 4.07, 17.45], [-5.3, 5.09, 19.09], [-3.52, 4.06, 19.58], [-5.31, 3.04, 21.39], [-3.51, 4.07, 23.04], [-5.26, 5.04, 23.83], [-0.0, 2.04, 6.52], [-8.82, 1.02, 7.1], [-0.0, 6.11, 8.88], [-8.82, 1.02, 10.67], [-0.0, 2.04, 11.18], [-8.82, 1.02, 12.82], [-0.0, 2.04, 13.34], [0.0, 0.0, 15.13], [-0.0, 2.04, 16.92], [-8.82, 1.02, 17.45], [-10.58, 2.05, 19.07], [-8.83, 1.04, 19.58], [-10.57, 0.02, 21.35], [-8.82, 1.0, 23.06], [-10.56, 1.85, 23.94], [-1.77, 5.09, 6.52], [-0.0, 4.07, 7.1], [-1.77, 3.05, 8.88], [-0.0, 4.07, 10.67], [-1.77, 5.09, 11.18], [-0.0, 4.07, 12.82], [-1.76, 5.09, 13.34], [-1.76, 3.05, 15.13], [-1.76, 5.09, 16.92], [-0.0, 4.07, 17.45], [-1.77, 5.09, 19.09], [-10.58, 4.08, 19.62], [-1.75, 3.05, 21.38], [-0.04, 4.03, 24.15], [-1.81, 5.11, 23.78], [-4.68, 3.97, 44.68], [-8.54, 3.95, 43.61], [-2.46, 0.86, 43.52], [-0.25, 2.49, 43.47], [-0.48, 5.37, 43.53], [-2.96, 3.58, 43.58], [-5.04, 5.73, 43.63], [-5.91, 2.69, 43.61], [-7.89, 0.45, 43.61], [-1.13, 3.89, 42.46], [-6.39, 0.85, 42.51], [-2.2, 5.18, 41.35], [-1.8, 2.42, 41.25], [-10.09, 4.14, 41.28], [-7.45, 2.13, 41.38], [-6.86, 5.43, 41.29], [-4.76, 1.21, 41.45], [-4.65, 3.9, 41.14], [-9.88, 0.85, 41.47], [-8.18, 3.9, 40.02], [-2.86, 0.85, 39.99], [-1.12, 3.89, 38.82], [-6.41, 0.84, 38.82], [-3.58, 2.65, 38.74], [-4.11, 5.45, 38.74], [-6.25, 3.59, 38.74], [-8.87, 5.7, 38.74], [-9.4, 2.39, 38.74], [-0.96, 0.53, 38.74], [-4.65, 3.89, 37.59], [-9.94, 0.84, 37.59], [-5.72, 5.14, 36.44], [-5.18, 2.34, 36.44], [-3.04, 4.2, 36.44], [-0.43, 2.08, 36.44], [-10.48, 5.4, 36.44], [-8.33, 1.15, 36.44], [-8.18, 3.89, 36.36], [-2.89, 0.84, 36.36], [-1.12, 3.89, 35.16], [-6.41, 0.84, 35.16], [-4.65, 3.89, 33.96], [-9.94, 0.84, 33.96], [-7.1, 2.65, 33.88], [-7.64, 5.45, 33.87], [-9.78, 3.59, 33.88], [-1.81, 5.7, 33.88], [-2.34, 2.39, 33.87], [-4.49, 0.53, 33.88], [-8.17, 3.89, 32.73], [-2.88, 0.84, 32.73], [-9.24, 5.14, 31.58], [-8.71, 2.34, 31.58], [-6.57, 4.2, 31.58], [-3.95, 2.08, 31.58], [-3.42, 5.4, 31.58], [-1.27, 1.15, 31.58], [-1.12, 3.89, 31.5], [-6.41, 0.84, 31.5], [-4.6, 3.86, 30.23], [-9.88, 0.86, 30.23], [-8.15, 3.93, 29.02], [-2.9, 0.8, 29.26], [-10.44, 2.64, 28.66], [-0.37, 5.42, 28.62], [-2.47, 3.52, 29.31], [-5.34, 5.57, 28.84], [-5.5, 2.21, 28.96], [-7.9, 0.63, 29.27], [-1.23, 3.82, 27.77], [-6.44, 0.81, 27.84], [-2.75, 4.94, 27.04], [-1.93, 2.06, 27.0], [-0.14, 4.1, 26.08], [-7.44, 2.26, 27.02], [-7.34, 5.49, 26.88], [-4.91, 1.01, 26.42], [-5.36, 3.85, 26.48], [-9.64, 0.86, 26.6], [-2.94, 0.62, 25.82]], "relaxed_positions_A": [[-7.06, 2.04, 6.52], [-5.3, 1.02, 7.1], [-7.06, 6.11, 8.88], [-5.29, 1.02, 10.67], [-7.06, 2.04, 11.18], [-5.29, 1.02, 12.82], [-7.05, 2.04, 13.34], [-7.05, 0.0, 15.13], [-7.05, 2.04, 16.92], [-5.29, 1.02, 17.45], [-7.05, 2.02, 19.07], [-5.29, 1.01, 19.58], [-7.04, 6.09, 21.42], [-5.36, 1.02, 23.23], [-7.08, 2.07, 23.74], [-8.82, 5.09, 6.52], [-7.06, 4.07, 7.1], [-8.82, 3.05, 8.88], [-7.06, 4.07, 10.67], [-8.82, 5.09, 11.18], [-7.05, 4.07, 12.82], [-8.82, 5.09, 13.34], [-8.82, 3.05, 15.13], [-8.82, 5.09, 16.92], [-7.05, 4.07, 17.45], [-8.81, 5.1, 19.08], [-7.07, 4.06, 19.59], [-8.83, 3.06, 21.39], [-7.14, 4.07, 23.14], [-8.82, 5.14, 23.87], [-3.53, 2.04, 6.52], [-1.77, 1.02, 7.1], [-3.53, 6.11, 8.88], [-1.77, 1.02, 10.67], [-3.53, 2.04, 11.18], [-1.76, 1.02, 12.82], [-3.53, 2.04, 13.34], [-3.53, 0.0, 15.13], [-3.53, 2.04, 16.92], [-1.76, 1.02, 17.45], [-3.54, 2.03, 19.06], [-1.76, 1.03, 19.58], [-3.55, 0.0, 21.39], [-1.66, 0.98, 22.99], [-3.59, 2.09, 23.76], [-5.29, 5.09, 6.52], [-3.53, 4.07, 7.1], [-5.3, 3.05, 8.88], [-3.53, 4.07, 10.67], [-5.3, 5.09, 11.18], [-3.53, 4.07, 12.82], [-5.29, 5.09, 13.34], [-5.29, 3.05, 15.13], [-5.29, 5.09, 16.92], [-3.53, 4.07, 17.45], [-5.3, 5.09, 19.08], [-3.52, 4.06, 19.58], [-5.31, 3.04, 21.39], [-3.52, 4.06, 23.06], [-5.27, 5.04, 23.82], [-0.0, 2.04, 6.52], [-8.82, 1.02, 7.1], [-0.0, 6.11, 8.88], [-8.82, 1.02, 10.67], [-0.0, 2.04, 11.18], [-8.82, 1.02, 12.82], [0.0, 2.04, 13.34], [0.0, 0.0, 15.13], [0.0, 2.04, 16.92], [-8.82, 1.02, 17.45], [-10.58, 2.05, 19.06], [-8.83, 1.03, 19.59], [-10.57, 0.01, 21.35], [-8.82, 1.0, 23.08], [-10.56, 1.85, 23.94], [-1.77, 5.09, 6.52], [-0.0, 4.07, 7.1], [-1.77, 3.05, 8.88], [-0.0, 4.07, 10.67], [-1.77, 5.09, 11.18], [0.0, 4.07, 12.82], [-1.76, 5.09, 13.34], [-1.76, 3.05, 15.13], [-1.76, 5.09, 16.92], [0.0, 4.07, 17.45], [-1.77, 5.09, 19.08], [-10.58, 4.08, 19.63], [-1.76, 3.04, 21.38], [-0.04, 4.03, 24.16], [-1.82, 5.11, 23.78], [-4.67, 3.97, 44.68], [-8.53, 3.95, 43.62], [-2.45, 0.87, 43.52], [-0.23, 2.5, 43.47], [-0.47, 5.37, 43.53], [-2.95, 3.58, 43.58], [-5.03, 5.73, 43.63], [-5.9, 2.7, 43.61], [-7.88, 0.46, 43.61], [-1.12, 3.9, 42.47], [-6.37, 0.86, 42.52], [-2.19, 5.18, 41.36], [-1.78, 2.42, 41.26], [-10.08, 4.14, 41.28], [-7.44, 2.14, 41.38], [-6.85, 5.44, 41.29], [-4.74, 1.21, 41.45], [-4.64, 3.9, 41.14], [-9.87, 0.85, 41.47], [-8.17, 3.9, 40.02], [-2.85, 0.85, 40.0], [-1.11, 3.9, 38.82], [-6.4, 0.84, 38.82], [-3.57, 2.65, 38.74], [-4.1, 5.45, 38.74], [-6.24, 3.59, 38.74], [-8.86, 5.71, 38.74], [-9.39, 2.4, 38.74], [-0.95, 0.54, 38.74], [-4.63, 3.9, 37.59], [-9.93, 0.84, 37.59], [-5.71, 5.14, 36.44], [-5.17, 2.35, 36.45], [-3.03, 4.21, 36.44], [-0.42, 2.09, 36.44], [-10.46, 5.4, 36.45], [-8.32, 1.15, 36.44], [-8.16, 3.9, 36.36], [-2.87, 0.84, 36.36], [-1.11, 3.9, 35.16], [-6.4, 0.84, 35.16], [-4.64, 3.9, 33.96], [-9.93, 0.84, 33.96], [-7.09, 2.65, 33.88], [-7.62, 5.45, 33.88], [-9.77, 3.59, 33.88], [-1.8, 5.71, 33.88], [-2.33, 2.4, 33.88], [-4.48, 0.54, 33.88], [-8.16, 3.9, 32.73], [-2.87, 0.84, 32.73], [-9.23, 5.14, 31.58], [-8.7, 2.35, 31.58], [-6.55, 4.21, 31.58], [-3.94, 2.09, 31.58], [-3.41, 5.4, 31.58], [-1.26, 1.15, 31.58], [-1.11, 3.9, 31.5], [-6.4, 0.84, 31.5], [-4.59, 3.86, 30.25], [-9.86, 0.86, 30.26], [-8.13, 3.93, 29.02], [-2.89, 0.8, 29.27], [-10.43, 2.64, 28.65], [-0.35, 5.41, 28.64], [-2.46, 3.54, 29.31], [-5.34, 5.56, 28.86], [-5.5, 2.23, 28.97], [-7.91, 0.66, 29.26], [-1.22, 3.83, 27.78], [-6.42, 0.82, 27.86], [-2.72, 4.99, 27.06], [-1.97, 2.1, 27.0], [-0.15, 4.11, 26.08], [-7.4, 2.26, 27.01], [-7.31, 5.5, 26.9], [-4.88, 1.0, 26.43], [-5.32, 3.86, 26.51], [-9.63, 0.86, 26.64], [-2.92, 0.64, 25.82]], "largest_force_eV_per_A": 0.07}, "notes_on_the_results": {"warnings": ["Ba₂BiSbO₆'s bare levels, and so the dipole, are those of its partly filled plane, and may be far from a real surface's. So may the line-up, where the crystals hardly bond.", "The comparison with measurements had no search of the whole zone, and took every spin–orbit shift from r²SCAN, so it doesn't test how the edges of Ba₂BiSbO₆ are found here."]}, "run_times": ["structure search with the learned potential PET-MAD and D3 (170 atoms): 358 s on 16 vCPUs (AMD EPYC).", "r²SCAN+rVV10 potentials and edges of a bulk crystal in our DFT code, 2 runs (10 atoms): 5 to 7 s each on 16 vCPUs (AMD EPYC, Intel Xeon).", "HSE06 band edges of a bulk crystal in our DFT code, 2 runs (10 atoms): 10 to 11 s each on 16 vCPUs (AMD EPYC, Intel Xeon).", "r²SCAN+rVV10 relaxation of a slab in our DFT code, 3 runs (80 to 170 atoms): 40 to 860 s each on 16 vCPUs (Intel Xeon).", "r²SCAN+rVV10 single point of a slab in our DFT code, 3 runs (80 to 170 atoms): 48 to 345 s each on 16 vCPUs (Intel Xeon).", "HSE06 band edges of Sc₂O₂S, at listed points and over the zone, in our DFT code (10 atoms): 13 s on 16 vCPUs (AMD EPYC).", "HSE06 band edges of Ba₂BiSbO₆, at listed points and over the zone, in our DFT code (10 atoms): 13 s on 16 vCPUs (AMD EPYC).", "HSE06 band edges of Ba₂BiSbO₆ over the zone, without and with spin–orbit coupling, each started from r²SCAN, in our DFT code (10 atoms): 150 s on 16 vCPUs (Intel Xeon)."]}